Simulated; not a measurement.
{"property": "ideal shear strength", "host": "WSe2", "host_structure": "2H", "load": "shear on (1 0 -1 0) along [-1 2 -1 0]", "series": ["Ideal strengths of 2H-WSe2", "The ideal strength of 2H crystals in shear on (1 0 -1 0) along [-1 2 -1 0]"], "definition": "The crystal's (1 0 -1 0) planes, whose normal is z, are sheared evenly towards [-1 2 -1 0], which is x, with its atoms and the other five stresses relaxed. The ideal strength is the first peak of the true stress against the engineering strain, along a path that keeps the cell's periodicity and the symmetry that the load leaves. It is an upper bound for a crystal with no defects, and real ones usually fail far below it.", "method": "r²SCAN+rVV10, rev-vdW-DF2 and optB88-vdW each relaxed the crystal and followed its own path, in VASP 6.6.1 (a patched build), in a cell of 6 atoms with 1,024 k-points and Gaussian smearing of 0.1 eV. All values are from plane waves to 600 eV and the PAW datasets W_sv_GW and Se_GW (but Se_sv_GW in rev-vdW-DF2 and Se_sv_GW in optB88-vdW). Stresses were corrected for the basis's Pulay stress. An optimiser of ours relaxed whatever the load's symmetry leaves free, until what was left should change the stress by about 1% or 0.02 GPa, though a point, even the peak, can be some 6% high where the crystal is about to give way. The highest point was then nudged, within that symmetry, and relaxed again more tightly. A fall of under 2% or 0.03 GPa isn't counted as a peak. The peak is the highest calculated point, so its strain can be off by half a step, and its stress can be about 2% low. HSE06 is a single point at r²SCAN+rVV10's peak, on 72 k-points. Its stress is the slope of its energy along that path, with r²SCAN+rVV10's change to the finer mesh added, so it only estimates its own peak. It has no dispersion. The runs had no spin. r²SCAN+rVV10's path was tested near its highest stress, and further back if it was unstable there. The test took the phonons by finite displacements (Phonopy), at the 4 wavevectors of a supercell of 24 atoms with 48 k-points, and long waves in every direction from the elastic constants under that stress. It misses instabilities at other wavevectors, and any that has healed by that strain. Wavevectors are in the conventional cell's reciprocal vectors. Gaps are those on the k-mesh. There is no spin–orbit coupling, zero-point motion or temperature.", "known_errors": "On the cases calculated so far, the main method missed its check against published measurements, most of them taken from abstracts or at second hand: a crystal's lowest limit in shear differed from the stress at an indenter's first pop-in by 38% (1.9 GPa) at the median of 22 crystals, and was the higher in 12, and the order was right in 83% of the pairs whose measurements differ by over 30%. In a sample of cases, a finer k-mesh with less smearing moved most peaks by under 1%, but several metals' by up to 7%. Where a curve pauses, the mesh can also decide whether that pause counts as the first peak, and so change the value severalfold. Single points in a second code, our DFT code, on the same structures gave most peak stresses within 2%, and all over 1 GPa within 6%. Where PBEsol's peak was estimated in the same way as HSE06's, as a test, it missed that functional's own by 1% at the median, but by over 10% in a few cases. ", "peak_stress_GPa": {"r2SCAN+rVV10": 10.3, "rev-vdW-DF2": 9.23, "optB88-vdW": 8.94, "HSE06": 10.6}, "agreement": "The methods span 1.66 GPa, or 17% of their mean size.", "strain_at_the_peak_percent": {"r2SCAN+rVV10": 21.0, "rev-vdW-DF2": 21.0, "optB88-vdW": 21.0}, "how_the_path_ends": {"r2SCAN+rVV10, rev-vdW-DF2 and optB88-vdW": "The stress passes through a smooth peak."}, "earlier_instability": "In r²SCAN+rVV10 no tested phonon or long wave is clearly unstable at a strain of 17.5%, where the stress is 98% of its highest.", "peak_stress_over_modulus_under_this_load_r2SCAN+rVV10": 0.128, "unstrained_crystal": {"space_group": "P6_3/mmc (194)", "conventional_cell_to_which_the_indices_refer": {"r2SCAN+rVV10": {"a_ang": 3.301, "c_ang": 13.171, "gamma": 120.0}, "rev-vdW-DF2": {"a_ang": 3.304, "c_ang": 13.23, "gamma": 120.0}, "optB88-vdW": {"a_ang": 3.328, "c_ang": 13.314, "gamma": 120.0}}, "modulus_under_this_load_from_the_elastic_constants_r2SCAN+rVV10_GPa": 80, "the_same_from_a_parabola_through_the_path's_first_three_points_r2SCAN+rVV10_GPa": 81, "structure_r2SCAN+rVV10": {"cell_ang": [[-1.651, 0.0, 2.859], [3.301, 0.0, 0.0], [0.0, 13.171, 0.0]], "atoms_ang": ["W 1.651 3.293 0.953", "W 0.000 9.878 1.906", "Se 1.651 8.212 0.953", "Se 0.000 1.627 1.906", "Se 0.000 4.959 1.906", "Se 1.651 11.544 0.953"]}}, "path_r2SCAN+rVV10": {"columns": ["strain_percent", "stress_GPa", "energy_meV_per_atom", "volume_change_percent", "strain_along_z_percent", "the_W–Se_bond_that_stretches_most_ang", "space_between_layers_ang", "gap_eV"], "rows": ["0.0 | 0.0 | 0.0 | 0.0 | 0.0 | 2.531 | 3.254 | 1.13", "1.4 | 1.12 | 1.0 | 0.0 | 0.0 | 2.537 | 3.254 | 1.12", "3.5 | 2.76 | 6.3 | 0.1 | 0.1 | 2.545 | 3.254 | 1.12", "7.0 | 5.31 | 24.7 | 0.3 | 0.6 | 2.559 | 3.25 | 1.11", "10.5 | 7.49 | 53.8 | 0.6 | 1.3 | 2.573 | 3.243 | 1.12", "14.0 | 9.09 | 91.4 | 0.9 | 2.1 | 2.586 | 3.237 | 1.06", "17.5 | 10.0 | 134.9 | 1.3 | 3.2 | 2.598 | 3.231 | 0.92", "21.0 | 10.3 | 180.9 | 1.5 | 4.4 | 2.608 | 3.218 | 0.73", "24.5 | 9.95 | 226.7 | 1.4 | 5.6 | 2.616 | 3.199 | 0.5"]}, "tests_of_stability_r2SCAN+rVV10": {"columns": ["strain_percent", "lowest_phonon", "stiffness_of_the_softest_long_wave_GPa"], "rows": ["17.5 | 0.49 THz at Γ | -0.9"]}, "path_rev-vdW-DF2_strain_percent_and_stress_GPa": "0.0 0.0; 1.4 1.05; 3.5 2.6; 7.0 4.99; 10.5 6.96; 14.0 8.38; 17.5 9.14; 21.0 9.23; 22.8 9.07; 24.5 8.79", "path_optB88-vdW_strain_percent_and_stress_GPa": "0.0 0.0; 1.4 1.0; 3.5 2.45; 7.0 4.7; 10.5 6.56; 14.0 7.98; 17.5 8.75; 21.0 8.94; 24.5 8.7", "at_the_highest_stress_r2SCAN+rVV10": {"space_group": "P2_1/m (11)", "stresses_xx_yy_zz_yz_xz_xy_GPa_tension_positive": [0.02, 0.0, 0.03, 0.0, 10.3, 0.0], "bonds_in_the_cell_with_their_lengths_unstrained_and_here_ang": ["4 W–Se: 2.53 to 2.61", "4 W–Se: 2.53 to 2.58", "4 W–Se: 2.53 to 2.46"], "structure": {"cell_ang": [[-1.032, 0.0, 2.985], [3.265, 0.0, 0.0], [0.0, 12.948, 0.0]], "atoms_ang": ["W 1.744 3.237 1.059", "W 0.488 9.711 1.926", "Se 2.007 8.083 0.876", "Se 0.225 1.609 2.109", "Se 0.225 4.865 2.109", "Se 2.007 11.340 0.876"]}}, "gaps_there_on_HSE06's_mesh_eV": {"HSE06": 1.28, "r2SCAN+rVV10": 0.88}, "run_times": ["r²SCAN+rVV10 relaxation of the crystal, in VASP (6 atoms): 1,107 s on 16 vCPUs (AMD EPYC).", "r²SCAN+rVV10 relaxations along the path, in VASP, 3 runs (6 atoms): 1,068 to 1,461 s each on 16 vCPUs (AMD EPYC, Intel Xeon).", "HSE06 single point at the peak, in VASP (6 atoms): 2,964 s on 32 vCPUs (AMD EPYC).", "r²SCAN+rVV10 single point at the peak, in VASP (6 atoms): 43 s on 16 vCPUs (AMD EPYC).", "r²SCAN+rVV10 phonons and stiffness of the unstrained crystal, in VASP (24 atoms): 2,161 s on 32 vCPUs (AMD EPYC).", "r²SCAN+rVV10 phonons and stiffness of the strained crystal, in VASP (24 atoms): 3,282 s on 32 vCPUs (AMD EPYC).", "rev-vdW-DF2 relaxation of the crystal, in VASP (6 atoms): 1,249 s on 16 vCPUs (AMD EPYC).", "rev-vdW-DF2 relaxations along the path, in VASP, 9 runs (6 atoms): 1,230 to 4,805 s each on 16 vCPUs (AMD EPYC).", "optB88-vdW relaxation of the crystal, in VASP (6 atoms): 1,380 s on 16 vCPUs (Intel Xeon).", "optB88-vdW relaxations along the path, in VASP, 9 runs (6 atoms): 1,254 to 4,903 s each on 16 vCPUs (AMD EPYC)."]}